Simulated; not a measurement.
{"formula": "K6SrO4", "space_group": "P6_3mc", "property": "Bader charges", "method": {"name": "r²SCAN, with Bader's analysis of the density", "program": "our DFT code", "known_error": "In our tests on over 100 crystals, our DFT code's and VASP's mean charges of an element differed by 0.01 e in the median, and by about 0.3 e at most, in perchlorates, where our DFT code's match a calculation with all the electrons."}, "notes": ["A Bader charge is not an oxidation state: in a salt it's usually smaller, and in an alloy it also counts how the atoms share the space.", "Our own script averages the atoms' charges, and gives any maximum of the density on a bond between two like atoms of a non-metal or metalloid to those atoms.", "The remaining notes are on the crystal's structure and ground state.", "The gap in r²SCAN is typically 20 to 30% too narrow, by our tests."], "structure": {"cell": {"a": 8.909, "c": 6.697}, "sites": [["K", "6c", 0.138, 0.862, 0], ["K", "6c", 0.4626, 0.5374, 0.3219], ["Sr", "2b", "1/3", "2/3", 0.7222], ["O", "2b", "1/3", "2/3", 0.0727], ["O", "6c", 0.1876, 0.8124, 0.604]], "relaxed_in": "r²SCAN", "starting_structure": "a guess, made by putting other elements into another crystal's structure, and relaxing or resizing it with learned potentials"}, "values": {"mean_charges_e": {"K": 0.78, "Sr": 1.44, "O": -1.52}, "mean_basin_volumes_Å3": {"K": 20.8, "Sr": 17.4, "O": 21.6}}, "ground_state": {"method": "r²SCAN", "program": "our DFT code", "energy_above_hull_meV_per_atom": 30, "magnetic_order": "none"}, "run_times": {"this_property": ["Our DFT code, r²SCAN single point with Bader charges (22 atoms, 150 k-points): 78 s on 4 vCPUs (Intel Xeon)."]}}